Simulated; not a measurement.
{"property": "energy of slip along a plane", "host": "Cu3Au", "host_structure": "L1₂", "slip": "slip by 1/2[1 -1 0] on (1 1 1)", "condition": "+2% of biaxial strain", "series": ["The slip by 1/2[1 -1 0] on (1 1 1) in L1₂ Cu3Au, by biaxial strain"], "definition": "It's the generalised stacking-fault energy: the excess over the perfect crystal, for each unit of area, as the crystal above a plane slips on that below. Its highest value is the unstable fault energy, and isn't a dislocation's Peierls barrier. On the straight path the atoms and the cell relax only along the normal. On the free path they also relax sideways, at right angles to the vector. No atom relaxes along the vector, and the plane keeps its smallest cell, so a lower route may exist. Where the plane has unlike gaps between its layers of atoms, the curve is for one of them, which the structure shows. The strain lies in the fault's plane, and the crystal is free along the normal.", "method": "r²SCAN, with plane waves and PAW, in a leaning periodic cell of 40 atoms with no vacuum, and one slip plane in its 21 Å. The learned potential PET-MAD mapped 99 shifts, up to 0.9 Å to either side of the straight path, in the unstrained neutral crystal. Its lowest route gave the free path's starts. The plane waves faded out smoothly about a cutoff of 450 eV, with Gaussian smearing of 0.2 eV, and energies are taken to zero width. It was relaxed on 6×6×2 k-points, and its energy is on 11×11×2. The DFT code's search for lower electronic states ran on each final structure, on the coarser mesh, and included magnetic ones. PBEsol, RPBE and LDA repeated the highest points and the end as single points on r²SCAN's structures, at 360, 360 and 360 eV. The structures were scaled by 0.994 for PBEsol, 1.024 for RPBE and 0.983 for LDA, which brings the pure host to that functional's own volume. There is no spin–orbit coupling, and no vibration or temperature. Neighbours are listed out to 3.22 Å, or to 1.22 times the nearest one's distance if that is more.", "known_errors": "The energy of slip hasn't been checked against measurements. Cells half as long again moved six curves' tops by 0.3% on average. A search on a wider grid, with about four times the points, found no lower unbroken path for any of 20 curves drawn at random. The effect of strain or of carriers hasn't been checked against measurements.", "geometry_r2SCAN": {"vector_in_the_printed_cells_ang": [-1.346, 2.332, 0.0], "its_length_ang": 2.693, "gap_between_the_atomic_planes_ang": 2.12}, "straight_path": {"highest_energy_mJ_per_m2": {"r2SCAN": 576, "PBEsol": 614, "RPBE": 472, "LDA": 653}, "agreement": "The methods agree on the sign. They span 181, or 31% of their mean size.", "its_share_of_the_vector": 0.53, "steepest_slope_r2SCAN_GPa": 6.61, "curve_r2SCAN": {"share_of_the_vector": [0.1, 0.2, 0.3, 0.4, 0.5, 0.53, 0.6, 0.7, 0.8, 0.9, 1.0], "energy_mJ_per_m2": [72.0, 235, 403, 521, 573, 576, 558, 478, 349, 213, 152], "restoring_stress_GPa": [4.86, 6.61, 5.49, 3.18, 0.64, -0.12, -1.85, -4.08, -5.39, -4.27, 0.0], "expansion_along_the_normal_ang": [0.02, 0.08, 0.15, 0.2, 0.22, 0.22, 0.21, 0.17, 0.11, 0.06, 0.03], "shortest_distance_across_the_plane_ang": ["Cu–Cu 2.50", "Cu–Cu 2.45", "Cu–Cu 2.43", "Cu–Cu 2.43", "Cu–Cu 2.43", "Cu–Cu 2.42", "Cu–Cu 2.42", "Cu–Cu 2.42", "Cu–Cu 2.43", "Cu–Cu 2.47", "Cu–Cu 2.55"]}, "at_the_highest_point_r2SCAN": {"on_the_coarser_mesh_mJ_per_m2": 621, "nearest_inequivalent_atoms": [{"element": "Cu", "height_ang": -1.19, "neighbours_ang": "1 Cu at 2.424, 1 Cu at 2.641, 1 Cu at 2.650, 1 Au at 2.660, 2 Au at 2.693, 4 Cu at 2.694, 1 Cu at 3.041, 1 Au at 3.114", "bader_charge_e": 0.16}, {"element": "Au", "height_ang": -1.19, "neighbours_ang": "1 Cu at 2.509, 2 Cu at 2.639, 1 Cu at 2.648, 6 Cu at 2.694, 1 Au at 3.045, 1 Cu at 3.114", "bader_charge_e": -0.53}, {"element": "Cu", "height_ang": 1.1, "neighbours_ang": "1 Cu at 2.424, 1 Cu at 2.641, 1 Cu at 2.650, 1 Au at 2.660, 2 Au at 2.693, 4 Cu at 2.694, 1 Cu at 3.041, 1 Au at 3.114", "bader_charge_e": 0.16}, {"element": "Au", "height_ang": 1.1, "neighbours_ang": "1 Cu at 2.509, 2 Cu at 2.639, 1 Cu at 2.648, 6 Cu at 2.694, 1 Au at 3.045, 1 Cu at 3.114", "bader_charge_e": -0.53}, {"element": "Cu", "height_ang": 1.11, "neighbours_ang": "1 Cu at 2.424, 2 Cu at 2.635, 1 Au at 2.653, 2 Au at 2.693, 4 Cu at 2.694, 1 Cu at 3.053, 1 Cu at 3.188", "bader_charge_e": 0.15}, {"element": "Cu", "height_ang": 1.19, "neighbours_ang": "1 Au at 2.509, 1 Cu at 2.566, 1 Cu at 2.574, 1 Au at 2.584, 4 Cu at 2.695, 2 Au at 2.695, 2 Cu at 3.187", "bader_charge_e": 0.2}], "cell_ang": [[5.386, 0.0, 0.0], [2.693, 4.665, 0.0], [-0.714, -1.874, 21.411]], "atoms_ang": ["Cu 4.040 3.887 1.036", "Cu 5.386 1.555 1.036", "Cu 6.733 3.887 1.037", "Au 2.693 1.555 1.036", "Cu 4.040 0.777 3.156", "Cu 2.693 3.110 3.156", "Cu 1.347 0.777 3.157", "Au 5.386 3.110 3.155", "Cu 6.733 2.332 5.273", "Cu 2.693 0.000 5.274", "Cu 4.040 2.332 5.274", "Au 5.386 0.000 5.278", "Cu 4.040 3.887 7.404", "Cu 5.386 1.555 7.393", "Cu 6.733 3.887 7.403", "Au 2.693 1.555 7.381", "Cu 4.040 0.777 9.444", "Cu 2.693 3.110 9.531", "Cu 1.347 0.777 9.539", "Au 5.386 3.110 9.536", "Cu 6.019 3.568 11.920", "Cu 1.979 1.236 11.834", "Cu 3.326 3.568 11.825", "Au 4.672 1.236 11.828", "Cu 0.633 0.459 13.960", "Cu 4.672 2.791 13.971", "Cu 3.326 0.459 13.962", "Au 1.979 2.791 13.984", "Cu 3.326 2.014 16.091", "Cu 4.672 -0.319 16.091", "Cu 6.019 2.014 16.090", "Au 1.979 -0.319 16.087", "Cu 3.326 -1.096 18.208", "Cu 1.979 1.236 18.208", "Cu 0.633 -1.096 18.208", "Au 4.672 1.236 18.209", "Cu 0.633 0.459 20.328", "Cu 4.672 2.791 20.328", "Cu 3.326 0.459 20.328", "Au 1.979 2.791 20.328"]}}, "free_path": {"highest_energy_mJ_per_m2": {"r2SCAN": 322, "PBEsol": 332, "RPBE": 252, "LDA": 361}, "agreement": "The methods agree on the sign. They span 109, or 34% of their mean size.", "its_share_of_the_vector": 0.73, "curve_r2SCAN": {"share_of_the_vector": [0.1, 0.2, 0.3, 0.4, 0.5, 0.6, 0.7, 0.73, 0.8, 0.9, 1.0], "energy_mJ_per_m2": [66.0, 172, 218, 192, 178, 249, 318, 322, 294, 195, 130], "restoring_stress_GPa": [4.11, 3.38, 0.24, -1.46, 1.08, 3.27, 0.69, -0.48, -3.09, -4.26, 0.0], "expansion_along_the_normal_ang": [0.02, 0.05, 0.06, 0.04, 0.03, 0.06, 0.09, 0.09, 0.08, 0.04, 0.02], "move_to_the_side_ang": [-0.01, -0.19, -0.42, -0.63, -0.71, -0.6, -0.4, -0.33, -0.18, 0.0, 0.08], "shortest_distance_across_the_plane_ang": ["Cu–Cu 2.53", "Cu–Cu 2.52", "Cu–Cu 2.55", "Cu–Cu 2.54", "Cu–Cu 2.58", "Cu–Cu 2.52", "Cu–Cu 2.51", "Cu–Cu 2.51", "Cu–Cu 2.49", "Cu–Cu 2.49", "Cu–Cu 2.54"]}, "at_the_highest_point_r2SCAN": {"on_the_coarser_mesh_mJ_per_m2": 363, "nearest_inequivalent_atoms": [{"element": "Au", "height_ang": -1.13, "neighbours_ang": "1 Cu at 2.582, 1 Cu at 2.591, 2 Cu at 2.607, 1 Cu at 2.653, 1 Cu at 2.679, 2 Cu at 2.696, 1 Cu at 2.711, 1 Cu at 2.734, 1 Au at 2.746, 1 Cu at 3.203, 1 Cu at 3.218", "bader_charge_e": -0.51}, {"element": "Cu", "height_ang": -1.08, "neighbours_ang": "1 Au at 2.591, 1 Cu at 2.614, 1 Au at 2.621, 1 Cu at 2.623, 1 Cu at 2.633, 1 Cu at 2.648, 1 Au at 2.653, 2 Cu at 2.694, 1 Au at 2.734, 1 Cu at 2.738, 1 Cu at 3.166", "bader_charge_e": 0.2}, {"element": "Cu", "height_ang": -1.05, "neighbours_ang": "1 Cu at 2.509, 1 Cu at 2.516, 1 Cu at 2.624, 3 Cu at 2.646, 1 Au at 2.668, 2 Au at 2.696, 1 Cu at 2.738, 1 Cu at 2.763, 1 Au at 3.202", "bader_charge_e": 0.14}, {"element": "Cu", "height_ang": -1.03, "neighbours_ang": "1 Cu at 2.508, 1 Cu at 2.558, 1 Cu at 2.624, 1 Cu at 2.652, 1 Au at 2.669, 1 Cu at 2.671, 1 Au at 2.679, 2 Cu at 2.694, 1 Au at 2.711, 1 Cu at 2.763, 1 Cu at 3.166, 1 Au at 3.217", "bader_charge_e": 0.14}, {"element": "Cu", "height_ang": 1.08, "neighbours_ang": "1 Cu at 2.509, 1 Cu at 2.558, 1 Cu at 2.624, 1 Cu at 2.651, 1 Au at 2.668, 1 Cu at 2.670, 1 Au at 2.679, 2 Cu at 2.694, 1 Au at 2.711, 1 Cu at 2.762, 1 Cu at 3.166, 1 Au at 3.218", "bader_charge_e": 0.14}, {"element": "Cu", "height_ang": 1.1, "neighbours_ang": "1 Cu at 2.508, 1 Cu at 2.516, 1 Cu at 2.624, 3 Cu at 2.646, 1 Au at 2.668, 2 Au at 2.696, 1 Cu at 2.738, 1 Cu at 2.762, 1 Au at 3.203", "bader_charge_e": 0.14}], "cell_ang": [[5.386, 0.0, 0.0], [2.693, 4.665, 0.0], [-0.696, -1.242, 21.289]], "atoms_ang": ["Cu 4.039 3.887 1.020", "Cu 5.386 1.555 1.019", "Cu 6.730 3.886 1.020", "Au 2.693 1.555 1.016", "Cu 4.034 0.774 3.136", "Cu 2.688 3.107 3.136", "Cu 1.347 0.778 3.137", "Au 5.380 3.106 3.141", "Cu 6.726 2.329 5.262", "Cu 2.686 -0.004 5.261", "Cu 4.027 2.325 5.262", "Au 5.381 -0.003 5.249", "Cu 4.019 3.875 7.372", "Cu 5.369 1.545 7.370", "Cu 6.747 3.896 7.373", "Au 2.671 1.542 7.391", "Cu 4.025 0.769 9.498", "Cu 2.703 3.116 9.546", "Cu 1.287 0.743 9.528", "Au 5.412 3.125 9.444", "Cu 3.360 -0.455 11.709", "Cu 1.989 1.864 11.660", "Cu 0.712 -0.429 11.678", "Au 4.666 1.854 11.762", "Cu 0.673 1.104 13.833", "Cu 4.710 3.434 13.836", "Cu 3.331 1.083 13.833", "Au 2.021 3.437 13.815", "Cu 3.352 2.650 15.944", "Cu 4.698 0.318 15.945", "Cu 6.051 2.654 15.943", "Au 2.004 0.317 15.957", "Cu 3.351 -0.460 18.070", "Cu 2.004 1.872 18.070", "Cu 0.652 -0.463 18.069", "Au 4.698 1.873 18.065", "Cu 0.653 1.092 20.186", "Cu 4.692 3.424 20.186", "Cu 3.348 1.093 20.186", "Au 1.999 3.424 20.190"]}}, "energy_at_the_straight_path's_end_mJ_per_m2": {"r2SCAN": 152, "PBEsol": 153, "RPBE": 110, "LDA": 173}, "perfect_crystal_r2SCAN": {"space_group": "Pm-3m (221)", "unstrained_cell_to_which_the_indices_refer": {"a_ang": 3.734, "b_ang": 3.734, "c_ang": 3.734, "alpha": 90.0, "beta": 90.0, "gamma": 90.0}, "bulk_modulus_at_fixed_shape_and_sites_GPa": 161, "stress_xx_yy_zz_GPa_tension_positive": [4.8, 4.8, 0.0], "atoms": [{"element": "Cu", "neighbours_ang": "2 Au at 2.629, 4 Cu at 2.629, 2 Au at 2.693, 4 Cu at 2.693", "bader_charge_e": 0.19}, {"element": "Au", "neighbours_ang": "6 Cu at 2.629, 6 Cu at 2.693", "bader_charge_e": -0.57}]}, "run_times": ["r²SCAN relaxation of the perfect crystal, in the DFT code (4 atoms): 24 s on 8 vCPUs (AMD EPYC).", "a search of paths of slip on the learned potential PET-MAD (24 atoms): 31 s on 16 vCPUs (AMD EPYC).", "r²SCAN single points of the perfect crystal, in the DFT code (40 atoms): 790 s on 8 vCPUs (Intel Xeon).", "r²SCAN relaxations and single points along a slip, in the DFT code, 23 runs (40 atoms): 293 to 1,234 s each on 16 vCPUs (AMD EPYC 9755, Intel Xeon 6975P-C, Intel Xeon Platinum 8375C).", "PBEsol search for the perfect crystal's volume, in the DFT code (4 atoms): 5 s on 8 vCPUs (AMD EPYC).", "PBEsol single points on r²SCAN's structures, in the DFT code (40 atoms): 613 s on 16 vCPUs (Intel Xeon 6975P-C).", "RPBE search for the perfect crystal's volume, in the DFT code (4 atoms): 9 s on 8 vCPUs (AMD EPYC).", "RPBE single points on r²SCAN's structures, in the DFT code (40 atoms): 739 s on 16 vCPUs (Intel Xeon 6975P-C).", "LDA search for the perfect crystal's volume, in the DFT code (4 atoms): 6 s on 8 vCPUs (AMD EPYC).", "LDA single points on r²SCAN's structures, in the DFT code (40 atoms): 714 s on 16 vCPUs (Intel Xeon 6975P-C)."]}